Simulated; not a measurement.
{"reaction": "Ru(dmbd)(CO)2 + Cl2 → Ru(dmbd)Cl2(CO)2", "what": "Oxidative addition in the gas: the metal inserts into the Cl–Cl bond of Cl2.", "abbreviations": {"dmbd": "2,3-dimethylbutadiene, C6H10"}, "about": "One reaction of two uncharged molecules in the gas. The first is a precursor for atomic layer or chemical vapour deposition, a fragment of one or the product of its earlier exchanges, and the other a co-reactant, etchant, by-product or radical that it may meet. Such reactions run where doses overlap, and are only analogues of those on a surface. The reaction was listed by rule, so the same pair may react faster in another way, and its molecules may never have been made. Each is taken as a monomer, though some, such as BH3 and many of Al's, dimerise. Formulas show which atoms are joined, and no multiple bonds.", "method": {"program": "PySCF 2.15.1, in Gaussian basis sets with density fitting. Elements beyond Kr have scalar-relativistic core potentials, and lighter ones no relativity.", "search": "The learned potential OrbMol-v2 searched each molecule's shapes, conformers and spins. It sought the path from random guesses with the bonds half made, and by drawing the free molecules together, and followed each saddle down on both sides. Isomers of one complex are taken to interconvert freely.", "structures": "The lowest few forms of each molecule and the lowest path's saddles were relaxed in ωB97X-D3(BJ), in def2-TZVP with def2-SVP on C and H. So were that path's intermediates, and the reactants' complex and the deepest one where the potential binds them by over 34 kJ/mol, in one whole spin. That functional also gave the harmonic vibrations (by finite differences), the dipoles, the Mayer bond orders and the Hirshfeld charges, whose free atoms are spherical, spin-restricted Hartree–Fock ones.", "energies": "Single points on those structures in def2-TZVPD, with no counterpoise correction. ωB97M-V is the main method, and each molecule has the spin that is lowest in it. Open shells are unrestricted, and so is a singlet saddle, pair's complex or molecule with a partly filled d shell, where ωB97X-D3(BJ) finds that lower. Those states were tested for stability only in that functional, from which the others start. The d⁰ molecules of Cr, Ru and Os were tested too, unless a doubt says otherwise, but are taken as open shells only where all four functionals prefer that by 8 kJ/mol or more, since exact exchange favours it. Other singlet molecules are restricted and untested. r²SCAN has no exact exchange, and usually puts barriers too low. Spin–orbit coupling is left out, but for the levels of free O, OH and halogen atoms, which are from separate first-order PBE0 runs in our DFT code.", "thermal_terms": "Ideal gases at 1 bar, of rigid rotors with unscaled harmonic vibrations, each in one conformer. The entropy of modes under about 100 cm⁻¹ is damped by Grimme's formula. All the methods share these terms."}, "known_errors": ["Against measurements on small molecules, ωB97M-V missed three of our five marks. Its reaction enthalpies are off by 7 kJ/mol on average (8%) in 27 cases with no transition metal, which passed, and by 20 (24%) in 14 with one, which missed. Its 16 rates of abstraction are off threefold on average, which passed. Its 12 other rates are off twentyfold, and their changes between like cases by 106%, which missed. The worst are its only two of transition metals: Ti(NMe2)4 with NH3 is ten million times too slow, for no known reason, and Fe(CO)4 with H2, which changes spin, 20,000 times too fast. Its 20 activation energies are off by 7 kJ/mol (42%), which missed. In that order CCSD(T), which lacks that Ti case, is off by 6%, 16%, elevenfold, eightfold and 21%. Four more cases have no calculated rate. Nearly all the rates are of silanes and germanes, and none is of Mo, W, Ru, Rh or Ir, nor of an exchange between centres, a silylation, an addition to an oxo or a transfer of O.", "In 47 random cases with a rate, most of them small, a separate search from other random starts gave one over ten times higher in 1 (2%), by 300,000 times, and over ten times lower in 2.", "DFT refines only the potential's lowest saddle for a stage, unless that fails. "], "molecules": {"Ru(dmbd)(CO)2": {"spin": "singlet", "charges_e": ["Ru +0.30"], "dipole_D": 3.22, "symmetry_number": 1}, "Cl2": {"spin": "singlet", "reacting_bonds": ["Cl–Cl 1.98 Å, order 1.10"], "charges_e": ["Cl -0.00"], "dipole_D": 0.0, "symmetry_number": 2}, "Ru(dmbd)Cl2(CO)2": {"search": "This form is from a further search, which made its ligands change places. It's 21 kJ/mol under the first search's in ωB97M-V, from which the path was sought.", "spin": "singlet", "reacting_bonds": ["Ru–Cl 2.39 Å, order 0.91"], "charges_e": ["Ru +0.33"], "dipole_D": 4.72, "symmetry_number": 2}}, "the_parted_bond_in_the_product": "Cl–Cl 4.77 Å, order 0.04", "reaction_enthalpy_at_298_K_kJ_mol": {"ωB97M-V": -314.9, "PW6B95-D3(BJ)": -297.9, "PBE0-D3(BJ)": -285.9, "r²SCAN-D4": -292.9, "range": "29.0 kJ/mol, 10% of their mean size", "signs": "agree"}, "of_which_zero_point_kJ_mol": 7.2, "reaction_entropy_at_298_K_J_mol_K": -165.9, "ωB97M-V_reaction_free_energy_at_1_bar_kJ_mol": {"100 °C": -253.1, "200 °C": -237.1, "300 °C": -221.2, "400 °C": -205.6}, "doubts": ["A single product has to lose its energy in collisions, so at a reactor's low pressure the rate can be far lower, or the product may fall apart in another way.", "Some of these results are doubtful; see the notes after them."], "notes_on_the_results": {"doubts": ["Its highest saddle lies below the free reactants in electronic energy, where transition-state theory overstates the rate. No barrier was sought on the way into the complex before it.", "The product's values are for its lowest isomer, whose new ligands are 171° apart. The path may end in a higher isomer that has them side by side, and no way between the two was sought."]}, "run_times": ["search over shapes, conformers and spins, with the learned potential OrbMol-v2, 3 runs (2 to 23 atoms): 12 to 180 s each on 4 vCPUs (AMD EPYC).", "ωB97X-D3(BJ) relaxations and vibrations, and single points in four functionals, in PySCF (21 atoms): 2,797 s on 8 vCPUs (AMD EPYC).", "ωB97X-D3(BJ) relaxations and vibrations, and single points in four functionals, in PySCF (2 atoms): 15 s on 4 vCPUs (Intel Xeon).", "ωB97X-D3(BJ) relaxations and vibrations, and single points in four functionals, in PySCF, 2 runs (23 atoms): 3,645 to 4,325 s each on 16 vCPUs (AMD EPYC, Intel Xeon).", "search for a reaction's path, with the learned potential OrbMol-v2, 2 runs (23 atoms): 713 to 1,224 s each on 16 vCPUs (AMD EPYC, Intel Xeon).", "ωB97X-D3(BJ) saddle search and vibrations, and single points in four functionals, in PySCF (23 atoms): 12,547 s on 16 vCPUs (AMD EPYC).", "ωB97X-D3(BJ) relaxation of a complex, its vibrations, and single points in four functionals, in PySCF (23 atoms): 3,243 s on 16 vCPUs (AMD EPYC).", "search for forms with the ligands in other places, with the learned potential OrbMol-v2 (23 atoms): 62 s on 4 vCPUs (AMD EPYC)."]}